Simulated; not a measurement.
{"property": "segregation of a dopant, solute or vacancy to a planar fault", "host": "AlAs", "host_structure": "zinc-blende", "fault": "antiphase boundary on (1 1 0)", "guest": "S on a site of As, at a charge of +1", "series": ["Guests on sites of As at the antiphase boundary on (1 1 0) in zinc-blende AlAs"], "definition": "A segregation energy is that of the cell with the guest at a site, less that with it at the reference, 9.1 Å from the fault's middle. A negative one means that the fault binds the guest. The two elements change places across the boundary, so that as built like atoms bond, as many of each. As the clean fault relaxed, its two sides moved 0.4 Å sideways from the ideal structure's. The cell has a uniform background of opposite charge, and no free carriers. The record is for this charge alone, which needn't be the stable one.", "method": "r²SCAN, with plane waves and PAW, in a fixed periodic cell of 216 sites, in which the faults lie 18 Å apart and the guest 11.4 Å from its images. The learned potential PET-MAD, which knows no charge, relaxed 20 starts, with the guest or its neighbours pushed off each site. r²SCAN relaxed every atom, from each ideal site, shaken and without symmetry. The plane waves faded out smoothly about a cutoff of 390 eV, with Gaussian smearing of 0.01 eV, and energies are taken to zero width. The k-mesh was 2×2×1, shifted off Γ. The DFT code's search for lower electronic states ran on each final structure, and included magnetic ones. HSE06 and PBEsol repeated the main sites as single points on r²SCAN's structures, at 300 and 300 eV. The structures were scaled by 0.999 for PBEsol, which brings the pure host to that functional's own volume. There is no spin–orbit coupling, and no vibration or temperature. Neighbours are listed out to 3.00 Å, or to 1.22 times the nearest one's distance if that is more.", "known_errors": "No segregation energy has been checked against a measurement. Wider or longer cells moved ten guests' energies by 0.003 eV (3%) on average, and at most by 0.019. A search with about three times the starts, and harder shakes, changed one of 32 cases drawn at random by over 0.01 eV: an interstitial H, by 0.08. None of those guests had a lone pair.", "doubts": ["Some of these results are doubtful; see the notes after them."], "segregation_energy_on_the_site_nearest_the_fault's_middle_eV": {"r2SCAN": 0.558, "HSE06": 0.569, "PBEsol": 0.501}, "agreement": "The methods agree on the sign. They span 0.068, or 13% of their mean size.", "lowest_site_near_the_fault": {"height_ang": -3.09, "segregation_energy_eV": {"r2SCAN": -0.114, "HSE06": -0.113, "PBEsol": -0.115}}, "sites": [{"height_ang": -1.08, "segregation_energy_eV": {"r2SCAN": 0.558, "HSE06": 0.569, "PBEsol": 0.501}, "r2SCAN": {"without_the_guest": {"neighbours_ang": "1 As at 2.462, 2 Al at 2.484, 1 Al at 2.492"}, "neighbours_ang": "1 As at 2.425, 2 Al at 2.484, 1 Al at 2.493", "move_off_the_site_ang": 0.05, "gap_on_a_mesh_that_misses_the_band_edges_eV": 0.62}}, {"height_ang": -3.09, "segregation_energy_eV": {"r2SCAN": -0.114, "HSE06": -0.113, "PBEsol": -0.115}, "r2SCAN": {"without_the_guest": {"neighbours_ang": "1 Al at 2.444, 2 Al at 2.451, 1 Al at 2.462"}, "neighbours_ang": "1 Al at 2.439, 2 Al at 2.460, 1 Al at 2.470", "move_off_the_site_ang": 0.02, "gap_on_a_mesh_that_misses_the_band_edges_eV": 1.26}}, {"height_ang": -5.05, "segregation_energy_eV": {"r2SCAN": 0.007}, "r2SCAN": {"without_the_guest": {"neighbours_ang": "2 Al at 2.458, 2 Al at 2.470"}, "neighbours_ang": "2 Al at 2.469, 1 Al at 2.479, 1 Al at 2.489", "move_off_the_site_ang": 0.01, "gap_on_a_mesh_that_misses_the_band_edges_eV": 1.3}}, {"height_ang": -7.09, "segregation_energy_eV": {"r2SCAN": -0.04}, "r2SCAN": {"without_the_guest": {"neighbours_ang": "2 Al at 2.454, 2 Al at 2.458"}, "neighbours_ang": "2 Al at 2.462, 2 Al at 2.475", "move_off_the_site_ang": 0.0, "gap_on_a_mesh_that_misses_the_band_edges_eV": 1.41}}, {"height_ang": 9.09, "role": "the reference", "stands_at_eV": 0.0, "r2SCAN": {"without_the_guest": {"neighbours_ang": "2 Al at 2.460, 2 Al at 2.465"}, "neighbours_ang": "3 Al at 2.475, 1 Al at 2.480", "move_off_the_site_ang": 0.0, "gap_on_a_mesh_that_misses_the_band_edges_eV": 1.45}}], "clean_fault_r2SCAN": {"energy_mJ_per_m2": 978, "expansion_along_the_normal_ang": 0.1, "volume_for_each_site_ang3": 23.02}, "perfect_crystal_r2SCAN": {"space_group": "F-43m (216)", "unstrained_cell_to_which_the_indices_refer": {"a_ang": 5.679, "b_ang": 5.679, "c_ang": 5.679, "alpha": 90.0, "beta": 90.0, "gamma": 90.0}, "bulk_modulus_at_fixed_shape_and_sites_GPa": 76, "unstrained_gap_eV": 1.81}, "structures_r2SCAN": {"about": "The atoms are those nearest the guest, in Å from it, with z along the fault's normal.", "cell_ang": [[0.0, 11.358, 0.0], [-12.047, 0.0, 0.0], [0.0, 0.0, 36.341]], "at_a_height_of_-1.08_ang": ["S 0.000 0.000 0.000", "As 0.000 1.132 2.145", "Al -1.984 -1.492 0.077", "Al 1.984 -1.492 0.077", "Al 0.000 1.477 -2.008", "Al -2.045 2.599 2.040", "Al 2.046 2.599 2.040", "As -1.992 -2.763 -2.018", "As 1.992 -2.763 -2.018", "As 0.000 0.027 -3.977", "As 3.996 -0.040 -0.015", "As -3.996 -0.040 -0.015", "As -2.003 2.869 -2.010", "As 2.003 2.869 -2.010", "Al 0.000 -0.453 4.130", "Al -1.974 -3.079 2.073", "Al 1.974 -3.078 2.073"], "at_the_reference": ["S 0.000 0.000 0.000", "Al -2.023 1.424 0.000", "Al 2.023 1.424 0.000", "Al 0.000 -1.424 -2.028", "Al 0.001 -1.425 2.030", "As -2.005 -2.820 -1.979", "As -2.005 -2.819 1.979", "As -1.988 2.818 -1.998", "As -1.988 2.818 1.998", "As 2.005 -2.820 -1.979", "As 2.006 -2.819 1.979", "As 1.989 2.818 -1.997", "As 1.988 2.818 1.998", "As -4.005 -0.014 0.000", "As 4.006 -0.015 0.000", "As 0.000 0.010 -4.011", "As 0.000 0.011 4.011"]}, "notes_on_the_results": {"doubts": ["The two farthest sites differ by 0.040 eV, or 7% of the largest energy near the fault, so the reference is that uncertain."]}, "run_times": ["r²SCAN relaxation of the perfect crystal, in the DFT code (2 atoms): 7 s on 8 vCPUs (AMD EPYC).", "a search of a boundary's structures on the learned potential PET-MAD (36 atoms): 32 s on 16 vCPUs (AMD EPYC).", "r²SCAN relaxation of a fault, with single points of it and of the perfect crystal, in the DFT code (36 atoms): 266 s on 16 vCPUs (AMD EPYC).", "a search of a guest's sites and forms on the learned potential PET-MAD (216 atoms): 80 s on 16 vCPUs (AMD EPYC).", "r²SCAN runs of the wide cell without a guest, in the DFT code, 2 runs (216 atoms): 39 to 139 s each on 16 vCPUs (AMD EPYC, AMD EPYC 9755).", "r²SCAN relaxation and single point of a guest at one site, in the DFT code, 5 runs (216 atoms): 266 to 957 s each on 16 vCPUs (AMD EPYC, Intel Xeon).", "HSE06 single points on r²SCAN's structures, in the DFT code (216 atoms): 64 s on one H100.", "PBEsol search for the perfect crystal's volume, in the DFT code (2 atoms): 4 s on 8 vCPUs (AMD EPYC).", "PBEsol single points on r²SCAN's structures, in the DFT code, 3 runs (216 atoms): 187 to 458 s each on 16 vCPUs (AMD EPYC 9755, Intel Xeon 6975P-C)."]}